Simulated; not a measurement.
{"material": "amorphous As₄₉Ge₅Se₃₆.₈S₉.₂", "family": "chalcogenide glasses", "design": {"Ge": 5, "As": 49, "Sb": 0, "Si": 0, "Ga": 0, "chalcogens": {"Se": 80, "S": 20}}, "nominal_atomic_percent": {"As": 49, "Ge": 5, "Se": 36.8, "S": 9.2}, "method": "One small cell of this glass, which a learned potential quenched from the melt. r²SCAN-D3 in the DFT code relaxed the atoms without spin, in a cell whose volume the potential had set, and HSE06 was run on the result. A gap lies between a cell's highest filled and lowest empty levels at Γ. The gap without tail states leaves about four orbitals per hundred atoms out of each band. The formation energy is from the elements' crystals, with no correction. The quench is many orders of magnitude faster than any real melt's, and the glass has no hydrogen or pores, so a deposited film may be denser or lighter. This composition may crystallise or unmix when it is really melted. In tests r²SCAN-D3 lowered the potential's resting cells by 20 to 75 meV/atom, so the potential's structures are approximate.", "check_against_measurements": "None of these values has been checked against measurements.", "atoms_in_the_cell": {"As": 40, "Ge": 4, "S": 8, "Se": 30}, "shows_crystalline_order": false, "formation_energy_ev_per_atom": -0.031, "r2scan_gap_ev": 0.71, "r2scan_gap_without_tail_states_ev": 1.685, "hse06_gap_ev": 1.071, "hse06_gap_without_tail_states_ev": 2.171, "relaxation": {"converged": true, "steps": 18, "energy_change_ev": -2.421, "largest_force_left_ev_per_angstrom": 0.034}, "structure_from_the_learned_potential": {"cubic_cell_side_angstrom": 13.417, "positions_angstrom": {"As": [[2.18, 1.042, 12.602], [12.921, 10.247, 11.024], [3.342, 9.888, 3.529], [5.174, 7.664, 11.854], [0.709, 5.201, 0.922], [9.474, 13.227, 2.852], [5.56, 11.027, 0.948], [12.827, 12.281, 0.406], [6.21, 9.885, 11.349], [4.012, 11.779, 6.584], [2.822, 3.159, 2.454], [10.895, 10.675, 0.725], [5.302, 4.431, 3.586], [7.555, 6.321, 9.651], [6.793, 0.932, 8.17], [2.652, 11.954, 12.284], [12.207, 7.692, 2.83], [9.505, 2.642, 12.797], [10.934, 11.218, 3.14], [12.792, 12.833, 2.823], [11.349, 1.454, 2.643], [4.756, 9.601, 5.605], [13.151, 6.858, 10.928], [0.306, 4.951, 9.394], [1.808, 10.572, 6.665], [5.75, 0.023, 11.715], [3.18, 7.879, 10.387], [9.995, 5.069, 4.352], [3.755, 5.723, 9.095], [8.0, 10.917, 8.364], [9.192, 7.209, 1.63], [0.455, 3.848, 3.019], [1.182, 7.027, 2.576], [7.153, 1.764, 10.538], [1.353, 2.81, 6.957], [9.643, 9.516, 9.637], [10.505, 4.614, 11.508], [6.013, 9.528, 8.894], [9.078, 7.752, 6.719], [11.017, 5.587, 2.129]], "Ge": [[11.909, 1.717, 8.368], [7.917, 1.922, 5.161], [4.439, 2.065, 5.941], [5.857, 7.652, 1.823]], "S": [[1.093, 5.581, 4.309], [4.64, 1.65, 8.13], [7.838, 2.729, 7.237], [1.457, 10.774, 4.431], [2.872, 4.548, 0.675], [1.711, 7.224, 11.974], [2.339, 1.561, 5.283], [4.747, 4.258, 5.724]], "Se": [[12.444, 3.321, 10.696], [8.306, 9.961, 6.178], [4.005, 8.248, 0.444], [7.095, 9.656, 2.233], [7.079, 6.569, 7.283], [1.157, 11.872, 10.393], [4.47, 11.362, 8.89], [12.078, 8.573, 0.593], [2.386, 4.207, 10.322], [4.442, 1.846, 12.594], [11.019, 11.448, 10.116], [5.702, 4.878, 10.235], [11.627, 1.955, 0.282], [4.394, 11.945, 2.86], [8.491, 9.284, 11.767], [13.287, 8.607, 9.261], [7.295, 6.015, 0.831], [2.963, 8.446, 6.675], [1.867, 1.075, 1.557], [9.364, 1.013, 11.009], [5.894, 0.869, 4.545], [0.836, 0.987, 8.428], [1.366, 10.888, 0.599], [9.324, 4.624, 9.436], [4.872, 6.761, 3.783], [9.542, 0.189, 5.238], [8.729, 7.132, 4.2], [7.007, 12.883, 0.302], [12.468, 3.031, 6.32], [8.32, 3.549, 3.454]]}}, "structure_relaxed_by_dft": {"cubic_cell_side_angstrom": 13.417, "positions_angstrom": {"As": [[2.122, 1.08, 12.701], [12.88, 10.136, 10.961], [3.299, 9.861, 3.607], [5.097, 7.695, 11.803], [0.54, 5.12, 0.779], [9.447, 13.118, 3.158], [5.456, 11.106, 1.096], [12.981, 12.53, 0.556], [5.986, 9.983, 11.352], [3.744, 11.709, 6.552], [2.743, 3.246, 2.375], [10.941, 11.04, 0.866], [5.221, 4.378, 3.469], [7.41, 6.554, 9.835], [6.927, 1.02, 8.353], [2.56, 12.014, 12.248], [11.983, 7.721, 2.661], [9.3, 2.735, 13.123], [11.187, 11.368, 3.307], [12.965, 13.14, 2.96], [11.165, 1.51, 2.756], [4.512, 9.476, 5.723], [13.123, 6.731, 10.778], [0.309, 4.97, 9.037], [1.536, 10.546, 6.72], [5.723, 13.366, 11.788], [3.095, 7.96, 10.364], [10.027, 5.228, 4.269], [3.747, 5.886, 8.951], [8.018, 10.812, 8.492], [9.196, 6.596, 0.384], [0.311, 3.714, 2.876], [0.928, 6.984, 2.434], [7.071, 1.844, 10.751], [1.63, 2.634, 6.817], [9.556, 9.402, 9.822], [10.264, 4.932, 12.26], [5.902, 9.588, 8.922], [9.241, 7.762, 6.661], [10.905, 5.553, 1.987]], "Ge": [[12.356, 1.371, 8.239], [8.261, 1.98, 5.493], [4.692, 1.998, 5.902], [5.857, 7.527, 1.704]], "S": [[0.609, 5.532, 4.184], [4.777, 1.774, 8.12], [8.158, 2.79, 7.556], [1.329, 10.623, 4.45], [2.696, 4.43, 0.452], [1.638, 7.102, 11.887], [2.712, 1.486, 5.057], [4.956, 4.22, 5.656]], "Se": [[12.377, 3.264, 9.97], [8.514, 10.043, 6.288], [3.95, 8.105, 0.445], [7.177, 9.495, 1.936], [7.358, 6.476, 7.413], [0.957, 11.923, 10.391], [4.568, 11.604, 8.799], [11.823, 8.798, 0.52], [2.379, 4.26, 10.036], [4.305, 1.87, 12.042], [10.997, 11.325, 10.036], [5.672, 4.871, 9.999], [11.459, 1.91, 0.37], [4.626, 11.852, 3.224], [8.301, 9.584, 11.887], [13.163, 8.521, 9.174], [7.036, 5.619, 0.862], [2.666, 8.417, 6.851], [2.533, 0.924, 1.676], [9.368, 1.345, 11.165], [6.33, 0.777, 4.754], [1.399, 0.784, 8.293], [1.39, 10.961, 0.622], [9.353, 5.139, 10.039], [4.781, 6.696, 3.696], [9.878, 0.262, 5.474], [8.703, 7.227, 4.373], [6.799, 13.053, 0.563], [12.821, 2.566, 6.036], [8.379, 3.542, 3.676]]}}, "run_times": ["a learned potential's quench at 0.5 K/ps in LAMMPS, 4 melts to a run, 4 runs (399 to 400 atoms): 4,590 to 7,887 s each on 4 vCPUs (AMD EPYC, Intel Xeon).", "a learned potential's quench of 6 small cells in LAMMPS (78 atoms): 218 s on 4 vCPUs (AMD EPYC).", "r²SCAN-D3 relaxation, 6 runs (78 to 82 atoms): 120 to 312 s each on 16 vCPUs (AMD EPYC, Intel Xeon).", "r²SCAN-D3 single point, 6 runs (78 to 82 atoms): 9 to 14 s each on 16 vCPUs (AMD EPYC, Intel Xeon).", "HSE06 single point, 6 runs (78 to 82 atoms): 27 to 51 s each on 16 vCPUs (AMD EPYC, Intel Xeon)."]}